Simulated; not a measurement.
{"property": "nucleation of a metal on a surface: a small cluster, flat against heaped", "metal": "Sb", "atoms": 2, "substrate": "bare TiC(100)", "series": ["Sb clusters on bare TiC(100), by the number of atoms", "Clusters of 2 atoms on bare TiC(100), by the metal", "Clusters of 2 Sb atoms, by the substrate"], "slab": "The slab was cut from the bulk crystal, with 4 atomic layers. The lowest 2 are held at the bulk's places. Its cell has 104 atoms. ", "method": "Plane-wave PAW DFT, with a dipole correction, a 3×3 k-mesh and 0.15 eV of Gaussian smearing, from which the energies are extrapolated to none. r²SCAN+rVV10 (cutoff 450 eV) chose the structures. RPBE (420 eV) and PBEsol (420 eV) relaxed those again wherever they give a value, with no wider search. All are on r²SCAN+rVV10's lattice. In the DFT code each final energy had a search for lower electronic states with collinear spins, which doesn't try every magnetic order. There is no spin–orbit, zero-point or thermal term, and no vibrations were calculated. The free atom is in each method's lowest state, which needn't be the real atom's.", "search": "The learned potentials PET-MAD-S v1.6.0 and PET-OMat-S v1.0.0 (with D3) and a third one relaxed 350 random, grown and altered starts, and any that split or came within 4.3 Å of its periodic image was dropped. r²SCAN+rVV10 at 450 eV on a 2×2 k-mesh shifted off Γ began to relax 9 of their low structures, and went on with 3, of which 1 had the full settings. A potential also chose some of the relaxations' steps, but every structure here ends on DFT's own forces (at most 0.06 eV/Å, or 0.08 in the other relaxed methods).", "definitions": "A cluster is heaped if an atom sits on top of others, or stands over 1.2 Å above one and clearly further from the slab, so an upright one counts. Any other is called flat, and can be tilted, puckered or even three-dimensional. Either may be a saddle. One under which a bond of the slab has parted counts apart, as reacted. Reactions, alloying and defects weren't searched for. But for their difference, the energies are of the lower of flat and heaped, and a positive binding is a gain.", "known_errors": "This method missed our own marks against measurements. In r²SCAN+rVV10, dimers' binding on metals had a median error of 47% (0.09 eV; always guessing the measured median gives 34%), too strong in 6 of 14, with the right sign in 10 of 11 changes over 0.1 eV. Lone atoms' binding, nearly all on metals, had a median error of 26% (0.53 eV; always guessing the measured median gives 15%), too strong in 21 of 26, with the right sign in 48 of 62 changes over 0.1 eV. Whether the flat cluster of six is the lower gave the observed wetting in 50 of 59 pairs, and wrongly said 'wets' in 9 and 'does not wet' in 0, while guessing that metals alone are wetted gets 50. No nitride, silica or passivated face was among these. A search of twice the effort from another seed, on 25 random pairs of this sort, ended over 0.1 eV lower for 8 of 129 structures and as much higher for 1 (by at most 1.2 eV, or 11% of that one's binding against free atoms). It found 6 forms that the first hadn't, and missed 3. With a denser mesh (and a metal one layer thicker) or a wider sheet, the binding per atom of 12 clusters of four against free atoms moved by at most 0.09 eV (2%). Heaped less flat moved by at most 0.11 eV (10% of its mean size), but for one case whose new search missed the lowest heap, by 2.0 eV.", "energies_eV": {"binding per atom, against lone adatoms": {"r²SCAN+rVV10": 0.55, "RPBE": 0.5, "PBEsol": 0.51}, "binding of the last atom, against a lone adatom": {"r²SCAN+rVV10": 1.11, "RPBE": 1.01, "PBEsol": 1.03}, "binding per atom, against free atoms": {"r²SCAN+rVV10": 3.26, "RPBE": 2.53, "PBEsol": 3.55}}, "agreement_on_the_sign": {"binding per atom, against lone adatoms": "all 3 methods agree"}, "forms_not_found": {"heaped": "Of the heaped structures that r²SCAN+rVV10 followed, 1 became flat."}, "structures_in_r²SCAN+rVV10": {"surface_cell_ang": [[11.02, 0.0], [0.0, 11.02]], "flat": {"shape": "a line", "raised_atoms": 0, "distances_between_neighbours_ang": [2.87], "each_atom's_nearest_in_the_slab_ang": ["C 2.14", "C 2.14"], "heights_over_the_clean_slab's_highest_atom_but_H_ang": [2.11, 2.11], "largest_move_of_a_slab_atom_but_H_ang": 0.07, "bader_charge_e": 0.3, "atoms'_Hirshfeld_moments_muB": [0.0, 0.0], "moment_of_the_cell_muB": 0.0, "work_function_eV": 4.28, "binding_within_the_cluster_lifted_off_and_frozen_eV": 2.2, "binding_of_that_frozen_cluster_to_the_slab_eV": 4.32, "distance_to_its_periodic_image_ang": 8.8, "atoms_from_its_middle_ang": ["Sb -1.20 0.80 0.00", "Sb 1.20 -0.80 0.00"], "nearest_slab_atoms_ang": ["C -1.28 0.85 -2.14", "C 1.28 -0.85 -2.14", "Ti -0.88 -1.33 -2.19", "Ti 0.89 1.33 -2.19", "Ti -3.43 0.41 -2.21", "Ti 3.43 -0.41 -2.21", "Ti 1.70 -3.01 -2.21", "Ti -1.70 3.01 -2.21"]}}, "lone_adatom": {"binding_against_the_free_atom_eV": {"r²SCAN+rVV10": 2.71, "RPBE": 2.02, "PBEsol": 3.04}, "in_r²SCAN+rVV10": {"each_atom's_nearest_in_the_slab_ang": ["C 2.34, C 2.34, Ti 2.66, Ti 2.66"], "heights_over_the_clean_slab's_highest_atom_but_H_ang": [1.95], "largest_move_of_a_slab_atom_but_H_ang": 0.16, "bader_charge_e": 0.28, "atoms'_Hirshfeld_moments_muB": [0.0], "moment_of_the_cell_muB": 0.0, "work_function_eV": 4.36}}, "free_atom's_unpaired_electrons": {"r²SCAN+rVV10": 3.0, "RPBE": 3.0, "PBEsol": 3.0}, "clean_slab_in_r²SCAN+rVV10": {"work_function_eV": 4.5}, "run_times": ["relaxations with a learned potential, and not DFT, 5 runs (105 to 106 atoms): 1 to 12 s each on one shared H100.", "search for a cluster's structures on the learned potential PET-MAD-S v1.6.0, 2 runs (105 to 106 atoms): 106 to 292 s each on 8 vCPUs (Intel Xeon).", "search for a cluster's structures on the learned potential PET-OMat-S v1.0.0, 2 runs (105 to 106 atoms): 70 to 236 s each on 8 vCPUs (Intel Xeon).", "r²SCAN+rVV10 points of a first look at a cluster, in the DFT code, 3 runs (105 to 106 atoms): 10 to 11 s each on one H100.", "r²SCAN+rVV10 points of a first look at a cluster (first steps chosen on PET-MAD-S v1.6.0, corrected to them), in the DFT code, 5 runs (105 to 106 atoms): 18 to 32 s each on one H100.", "r²SCAN+rVV10 points of a first look at a cluster (first steps chosen on PET-OMat-S v1.0.0, corrected to them), in the DFT code, 5 runs (105 to 106 atoms): 15 to 24 s each on one H100.", "r²SCAN+rVV10 points that relax a cluster (first steps chosen on PET-OMat-S v1.0.0, corrected to them), in the DFT code (106 atoms): 23 s on one H100.", "r²SCAN+rVV10 points that relax a cluster (first steps chosen on PET-MAD-S v1.6.0, corrected to them), in the DFT code (106 atoms): 40 s on one H100.", "r²SCAN+rVV10 points that relax a cluster, with the search for lower states (first steps chosen on PET-OMat-S v1.0.0, corrected to them), in the DFT code, 2 runs (105 to 106 atoms): 37 to 41 s each on one H100.", "RPBE points that relax a cluster, with the search for lower states (first steps chosen on PET-OMat-S v1.0.0, corrected to them), in the DFT code (106 atoms): 27 s on one H100.", "PBEsol points that relax a cluster, with the search for lower states (first steps chosen on PET-OMat-S v1.0.0, corrected to them), in the DFT code (106 atoms): 34 s on one H100.", "r²SCAN+rVV10 single points of a cluster lifted off its slab, with the search for lower states, in the DFT code (2 atoms): 9 s on one H100.", "r²SCAN+rVV10 relaxation of a clean slab (104 atoms): 403 s on 16 vCPUs (AMD EPYC).", "test of whether clusters break a slab's bonds, on the learned potential PET-MAD-S v1.6.0 (108 atoms): 78 s on 4 vCPUs (Intel Xeon).", "test of whether clusters break a slab's bonds, on the learned potential PET-OMat-S v1.0.0 (108 atoms): 73 s on 4 vCPUs (Intel Xeon).", "drawing of a cluster's random starts, 14 runs (105 to 110 atoms): 2 to 4 s each on 4 vCPUs (AMD EPYC, Intel Xeon).", "r²SCAN+rVV10 points that relax a cluster, with the search for lower states (first steps chosen on PET-MAD-S v1.6.0, corrected to them), in the DFT code (105 atoms): 39 s on one H100.", "RPBE relaxation of a clean slab, 2 runs (104 atoms): 24 to 392 s each on 16 vCPUs (AMD EPYC).", "RPBE points that relax a cluster, with the search for lower states (first steps chosen on PET-MAD-S v1.6.0, corrected to them), in the DFT code (105 atoms): 37 s on one H100.", "PBEsol relaxation of a clean slab, 2 runs (104 atoms): 23 to 453 s each on 16 vCPUs (AMD EPYC).", "PBEsol points that relax a cluster, with the search for lower states (first steps chosen on PET-MAD-S v1.6.0, corrected to them), in the DFT code (105 atoms): 32 s on one H100.", "r²SCAN+rVV10 single point of a clean slab, with the search for lower states, in the DFT code (104 atoms): 398 s on 16 vCPUs (AMD EPYC).", "r²SCAN+rVV10 states of a free atom in the DFT code (1 atoms): 40 s on 8 vCPUs (AMD EPYC).", "RPBE single point of a clean slab, with the search for lower states, in the DFT code (104 atoms): 231 s on 16 vCPUs (AMD EPYC).", "RPBE states of a free atom in the DFT code (1 atoms): 14 s on 8 vCPUs (AMD EPYC).", "PBEsol single point of a clean slab, with the search for lower states, in the DFT code (104 atoms): 243 s on 16 vCPUs (AMD EPYC).", "PBEsol states of a free atom in the DFT code (1 atoms): 12 s on 8 vCPUs (AMD EPYC)."]}